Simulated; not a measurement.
{"property": "ideal shear strength", "host": "ZnSe", "host_structure": "zinc-blende", "load": "shear on (1 1 1) along [1 -1 0]", "series": ["Ideal strengths of zinc-blende ZnSe", "The ideal strength of zinc-blende crystals in shear on (1 1 1) along [1 -1 0]"], "definition": "The crystal's (1 1 1) planes, whose normal is z, are sheared evenly towards [1 -1 0], which is x, with its atoms and the other five stresses relaxed. The ideal strength is the first peak of the true stress against the engineering strain, along a path that keeps the cell's periodicity and the symmetry that the load leaves. It is an upper bound for a crystal with no defects, and real ones usually fail far below it.", "method": "r²SCAN, PBEsol and RPBE each relaxed the crystal and followed its own path, in VASP 6.6.1 (a patched build), in a cell of 2 atoms with 5,832 k-points and Gaussian smearing of 0.1 eV. All values are from plane waves to 600 eV and the PAW datasets Zn_GW and Se_GW. Stresses were corrected for the basis's Pulay stress. An optimiser of ours relaxed whatever the load's symmetry leaves free, until what was left should change the stress by about 1% or 0.02 GPa, though a point, even the peak, can be some 6% high where the crystal is about to give way. The highest point was then nudged, within that symmetry, and relaxed again more tightly. A fall of under 2% or 0.03 GPa isn't counted as a peak. The peak is the highest calculated point, so its strain can be off by half a step, and its stress can be about 2% low. HSE06 is a single point at r²SCAN's peak, on 125 k-points. Its stress is the slope of its energy along that path, with r²SCAN's change to the finer mesh added, so it only estimates its own peak. The runs had no spin. r²SCAN's path was tested near its highest stress, and further back if it was unstable there. The test took the phonons by finite displacements (Phonopy), at the 8 wavevectors of a supercell of 16 atoms with 108 k-points, and long waves in every direction from the elastic constants under that stress. It misses instabilities at other wavevectors, and any that has healed by that strain. Wavevectors are in the conventional cell's reciprocal vectors. Gaps are those on the k-mesh. There is no spin–orbit coupling, zero-point motion or temperature.", "known_errors": "On the cases calculated so far, the main method missed its check against published measurements, most of them taken from abstracts or at second hand: a crystal's lowest limit in shear differed from the stress at an indenter's first pop-in by 38% (1.9 GPa) at the median of 22 crystals, and was the higher in 12, and the order was right in 83% of the pairs whose measurements differ by over 30%. In a sample of cases, a finer k-mesh with less smearing moved most peaks by under 1%, but several metals' by up to 7%. Where a curve pauses, the mesh can also decide whether that pause counts as the first peak, and so change the value severalfold. Single points in a second code, our DFT code, on the same structures gave most peak stresses within 2%, and all over 1 GPa within 6%. Where PBEsol's peak was estimated in the same way as HSE06's, as a test, it missed that functional's own by 1% at the median, but by over 10% in a few cases.", "peak_stress_GPa": {"r2SCAN": 5.12, "PBEsol": 4.65, "RPBE": 4.63, "HSE06": 5.16}, "agreement": "The methods span 0.53 GPa, or 11% of their mean size.", "strain_at_the_peak_percent": {"r2SCAN": 38.5, "PBEsol": 38.5, "RPBE": 38.5}, "how_the_path_ends": {"r2SCAN, PBEsol and RPBE": "The stress passes through a smooth peak."}, "earlier_instability": "In r²SCAN no tested phonon or long wave is clearly unstable at a strain of 35.0%, where the stress is 98% of its highest.", "peak_stress_over_modulus_under_this_load_r2SCAN": 0.222, "unstrained_crystal": {"space_group": "F-43m (216)", "conventional_cell_to_which_the_indices_refer": {"r2SCAN": {"a_ang": 5.668}, "PBEsol": {"a_ang": 5.637}, "RPBE": {"a_ang": 5.811}}, "modulus_under_this_load_from_the_elastic_constants_r2SCAN_GPa": 23.0, "the_same_from_a_parabola_through_the_path's_first_three_points_r2SCAN_GPa": 22.8, "structure_r2SCAN": {"cell_ang": [[-2.004, -1.157, 3.272], [2.004, -1.157, 3.272], [0.0, 2.314, 3.272]], "atoms_ang": ["Zn 0.000 0.000 0.000", "Se 0.000 0.000 2.454"]}}, "path_r2SCAN": {"columns": ["strain_percent", "stress_GPa", "energy_meV_per_atom", "volume_change_percent", "strain_along_z_percent", "the_Zn–Se_bond_that_stretches_most_ang", "gap_eV"], "rows": ["0.0 | 0.0 | 0.0 | 0.0 | 0.0 | 2.454 | 1.85", "1.4 | 0.32 | 0.3 | 0.0 | 0.0 | 2.455 | 1.82", "3.5 | 0.79 | 2.0 | 0.0 | 0.0 | 2.455 | 1.77", "7.0 | 1.56 | 7.9 | -0.1 | 0.0 | 2.458 | 1.69", "10.5 | 2.26 | 17.6 | -0.3 | 0.0 | 2.464 | 1.61", "14.0 | 2.89 | 30.7 | -0.5 | 0.0 | 2.471 | 1.54", "17.5 | 3.43 | 47.0 | -0.8 | 0.0 | 2.48 | 1.48", "21.0 | 3.89 | 66.1 | -1.3 | -0.2 | 2.49 | 1.42", "24.5 | 4.26 | 87.5 | -1.8 | -0.4 | 2.502 | 1.38", "28.0 | 4.55 | 110.8 | -2.5 | -0.7 | 2.515 | 1.34", "31.5 | 4.81 | 135.6 | -3.2 | -1.0 | 2.53 | 1.3", "35.0 | 5.01 | 161.5 | -4.0 | -1.3 | 2.547 | 1.13", "38.5 | 5.12 | 187.8 | -4.8 | -1.6 | 2.567 | 0.92", "42.0 | 5.08 | 213.8 | -5.6 | -1.8 | 2.591 | 0.72", "45.5 | 4.71 | 238.4 | -6.5 | -2.1 | 2.615 | 0.52"]}, "tests_of_stability_r2SCAN": {"columns": ["strain_percent", "lowest_phonon", "stiffness_of_the_softest_long_wave_GPa"], "rows": ["35.0 | 1.02 THz at q = (0.5, 0.5, 0.5) | 3.2"]}, "path_PBEsol_strain_percent_and_stress_GPa": "0.0 0.0; 1.4 0.3; 3.5 0.76; 7.0 1.5; 10.5 2.18; 14.0 2.78; 17.5 3.3; 21.0 3.72; 24.5 4.05; 28.0 4.31; 31.5 4.51; 35.0 4.63; 38.5 4.65; 42.0 4.49", "path_RPBE_strain_percent_and_stress_GPa": "0.0 0.0; 1.4 0.28; 3.5 0.71; 7.0 1.4; 10.5 2.04; 14.0 2.62; 17.5 3.13; 21.0 3.56; 24.5 3.91; 28.0 4.2; 31.5 4.42; 35.0 4.57; 38.5 4.63; 42.0 4.58; 45.5 4.21", "at_the_highest_stress_r2SCAN": {"space_group": "P1 (1)", "stresses_xx_yy_zz_yz_xz_xy_GPa_tension_positive": [0.01, -0.02, 0.0, 0.0, 5.12, -0.01], "bonds_in_the_cell_with_their_lengths_unstrained_and_here_ang": ["1 Zn–Se: 2.45 to 2.57", "1 Zn–Se: 2.45 to 2.55", "1 Zn–Se: 2.45 to 2.44", "1 Zn–Se: 2.45 to 2.43"], "structure": {"cell_ang": [[-0.758, -1.709, 3.221], [3.028, -1.709, 3.221], [1.51, 1.845, 3.221]], "atoms_ang": ["Zn -0.057 -0.010 0.054", "Se 1.002 -0.383 2.362"]}}, "gaps_there_on_HSE06's_mesh_eV": {"HSE06": 1.65, "r2SCAN": 1.19}, "run_times": ["r²SCAN relaxation of the crystal, in VASP (2 atoms): 161 s on 16 vCPUs (AMD EPYC).", "r²SCAN relaxations along the path, in VASP, 8 runs (2 atoms): 1,049 to 2,734 s each on 16 vCPUs (AMD EPYC, Intel Xeon).", "HSE06 single point at the peak, in VASP (2 atoms): 223 s on 32 vCPUs (Intel Xeon).", "r²SCAN single point at the peak, in VASP (2 atoms): 20 s on 16 vCPUs (AMD EPYC).", "r²SCAN phonons and stiffness of the unstrained crystal, in VASP (32 atoms): 2,553 s on 32 vCPUs (AMD EPYC).", "r²SCAN phonons and stiffness of the strained crystal, in VASP (16 atoms): 5,957 s on 32 vCPUs (AMD EPYC).", "PBEsol relaxation of the crystal, in VASP (2 atoms): 54 s on 16 vCPUs (AMD EPYC).", "PBEsol relaxations along the path, in VASP, 3 runs (2 atoms): 1,304 to 1,385 s each on 16 vCPUs (AMD EPYC, Intel Xeon).", "RPBE relaxation of the crystal, in VASP (2 atoms): 46 s on 16 vCPUs (Intel Xeon).", "RPBE relaxations along the path, in VASP, 4 runs (2 atoms): 538 to 1,706 s each on 16 vCPUs (AMD EPYC, Intel Xeon)."]}